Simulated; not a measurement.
{"series": "Adsorption of the fluorocarbons on β-Si₃N₄(0001) with 6.0 OH and 6.0 NH per nm²", "what_changes": "the carbon frame", "about": "These values are gathered from the members' own records, and the series may have further members that aren't given here. A pair of members is compared in the methods that have both. The methods disagree on it if two put it in opposite orders, each by more than any stated margin, and it's otherwise too close to tell if one is within that margin. Signs are counted likewise. A percentage is null where the mean size is within the margin. Agreement between methods doesn't show that they're right.", "quantities": [{"quantity": "adsorption energy, in eV", "methods_and_checks": ["Plane-wave PAW DFT, with one adsorbate in a periodic slab's cell. A learned potential proposed the poses, r²SCAN+rVV10 relaxed the best, and the other functionals took its lowest structure, which they relaxed again on metals and left as it was elsewhere, so another form may be lower in them. Each value is for the lowest structure found in which the adsorbate stays whole, counted from the clean slab and the free adsorbate, and is negative for binding. A member that reacted in every start, or in effect in its lowest structure, is missing. Reactions weren't searched for and no barrier was calculated, so a member with no remark on a lower product may be only metastable too. Members can also differ in their cell, as each one's coverage shows, and unlike surfaces in their slab's thickness and in how fully they're ended."], "members": [{"member": "CF4", "note": "0.7 per nm²; no bond to the surface; counted from a metastable form of the clean slab; its class is unchecked against measurements", "r²SCAN+rVV10": -0.29, "rev-vdW-DF2": -0.19, "RPBE-D3": -0.14, "HSE06-D3": -0.18, "ωB97M-V": -0.27}, {"member": "C4F6", "note": "0.7 per nm²; no bond to the surface; counted from a metastable form of the clean slab; its class is unchecked against measurements", "r²SCAN+rVV10": -0.56, "rev-vdW-DF2": -0.4, "RPBE-D3": -0.35, "HSE06-D3": -0.43, "ωB97M-V": -0.57}, {"member": "C4F8", "note": "0.7 per nm²; no bond to the surface; counted from a metastable form of the clean slab; its class is unchecked against measurements", "r²SCAN+rVV10": -0.55, "rev-vdW-DF2": -0.35, "RPBE-D3": -0.26, "HSE06-D3": -0.34, "ωB97M-V": -0.54}], "agreement": {"margin": 0.05, "all methods": {"on_each_member's_sign": {"agree": 3, "disagree": 0}, "on_each_pair's_order": {"agree": 2, "disagree": 0, "too_close_to_tell": 1}}, "rev-vdW-DF2 against r²SCAN+rVV10": {"on_each_member's_sign": {"agree": 3, "disagree": 0}, "on_each_pair's_order": {"agree": 2, "disagree": 0, "too_close_to_tell": 1}, "mean_difference": 0.153, "mean_absolute_difference_as_percent_of_the_mean_size": 32.9, "mean_absolute_difference_in_changes_between_members_as_percent_of_their_mean_size": 37.0}, "RPBE-D3 against r²SCAN+rVV10": {"on_each_member's_sign": {"agree": 3, "disagree": 0}, "on_each_pair's_order": {"agree": 2, "disagree": 0, "too_close_to_tell": 1}, "mean_difference": 0.217, "mean_absolute_difference_as_percent_of_the_mean_size": 46.4, "mean_absolute_difference_in_changes_between_members_as_percent_of_their_mean_size": 51.9}, "HSE06-D3 against r²SCAN+rVV10": {"on_each_member's_sign": {"agree": 3, "disagree": 0}, "on_each_pair's_order": {"agree": 2, "disagree": 0, "too_close_to_tell": 1}, "mean_difference": 0.15, "mean_absolute_difference_as_percent_of_the_mean_size": 32.1, "mean_absolute_difference_in_changes_between_members_as_percent_of_their_mean_size": 37.0}, "ωB97M-V against r²SCAN+rVV10": {"on_each_member's_sign": {"agree": 3, "disagree": 0}, "on_each_pair's_order": {"agree": 2, "disagree": 0, "too_close_to_tell": 1}, "mean_difference": 0.00667, "mean_absolute_difference_as_percent_of_the_mean_size": 2.9, "mean_absolute_difference_in_changes_between_members_as_percent_of_their_mean_size": 11.1}}}]}